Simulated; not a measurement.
{"material": "ZrIr3", "structure_type": "space group Pm-3m", "space_group": "Pm-3m (221)", "method": "Plane-wave PAW DFT, on a perfect, fully ordered crystal. r²SCAN, PBEsol and RPBE each relaxed it at 0 K within its space group, and searched its primitive cell for a lower electronic or magnetic state. Each keeps its own lattice. The main method is r²SCAN, whose lattice and moments any further method takes, with no such search. Spin–orbit coupling is left out unless it's named. The values are thermal means at 295 K over the interpolated bands' Fermi surface, of both spins. ρλ is the resistivity times the mean free path if every state has the same path, and at equal specularity and reflection a lower one usually means that walls and grain boundaries cost less. Its mean is that of the mean conductivity. The ballistic conductance is per area of the named plane. Sheets are counted in the double-zone scheme where the space group sticks bands together. A separate HSE06 run did search for a lower state, and the doubts give its result. These values have no lab check of their own.", "conventional_cell_by_method": {"r²SCAN": {"a_A": 3.9556}, "PBEsol": {"a_A": 3.9332}, "RPBE": {"a_A": 3.9955}}, "primitive_cell_in_r²SCAN": {"vectors_A": [[3.9556, 0.0, 0.0], [0.0, 3.9556, 0.0], [0.0, 0.0, 3.9556]], "fractional_sites": [["Zr", 0.0, 0.0, 0.0], ["Ir", 0.0, 0.5, 0.5], ["Ir", 0.5, 0.0, 0.5], ["Ir", 0.5, 0.5, 0.0]]}, "by_method": {"r²SCAN": {"rho_lambda_1e-16_ohm_m2": 8.41, "ballistic_conductance_1e15_S_m2": {"(001)": 0.905, "(110)": 0.879, "(111)": 0.889, "mean over all planes": 0.892}, "area_of_both_spins_per_A2": 36.4, "mean_speed_1e5_m_s": 6.71, "states_per_eV_and_atom": 0.605}, "PBEsol": {"rho_lambda_1e-16_ohm_m2": 7.83, "ballistic_conductance_1e15_S_m2": {"(001)": 0.973, "(110)": 0.946, "(111)": 0.952, "mean over all planes": 0.958}, "area_of_both_spins_per_A2": 39.1, "mean_speed_1e5_m_s": 6.26, "states_per_eV_and_atom": 0.747}, "RPBE": {"rho_lambda_1e-16_ohm_m2": 8.25, "ballistic_conductance_1e15_S_m2": {"(001)": 0.925, "(110)": 0.897, "(111)": 0.904, "mean over all planes": 0.91}, "area_of_both_spins_per_A2": 37.1, "mean_speed_1e5_m_s": 5.98, "states_per_eV_and_atom": 0.755}, "r²SCAN with spin–orbit coupling": {"rho_lambda_1e-16_ohm_m2": 8.83, "ballistic_conductance_1e15_S_m2": {"(001)": 0.86, "(110)": 0.838, "(111)": 0.843, "mean over all planes": 0.849}, "area_of_both_spins_per_A2": 34.6, "mean_speed_1e5_m_s": 5.72, "states_per_eV_and_atom": 0.659}, "LAK": {"rho_lambda_1e-16_ohm_m2": 8.73, "ballistic_conductance_1e15_S_m2": {"(001)": 0.873, "(110)": 0.846, "(111)": 0.856, "mean over all planes": 0.859}, "area_of_both_spins_per_A2": 35.0, "mean_speed_1e5_m_s": 6.74, "states_per_eV_and_atom": 0.574}, "TASK": {"rho_lambda_1e-16_ohm_m2": 8.31, "ballistic_conductance_1e15_S_m2": {"(001)": 0.914, "(110)": 0.89, "(111)": 0.902, "mean over all planes": 0.903}, "area_of_both_spins_per_A2": 36.8, "mean_speed_1e5_m_s": 7.08, "states_per_eV_and_atom": 0.57}, "HSE06": {"rho_lambda_1e-16_ohm_m2": 9.41, "ballistic_conductance_1e15_S_m2": {"(001)": 0.797, "(110)": 0.784, "(111)": 0.808, "mean over all planes": 0.797}, "area_of_both_spins_per_A2": 32.5, "mean_speed_1e5_m_s": 7.94, "states_per_eV_and_atom": 0.472}}, "mean_rho_lambda": {"range_across_methods_as_percent_of_their_mean": 19.0, "over_copper's_in_the_same_functional": {"r²SCAN": 1.28, "PBEsol": 1.2, "RPBE": 1.19, "r²SCAN with spin–orbit coupling": 1.34, "LAK": 1.32, "TASK": 1.26, "HSE06": 1.43}}, "sheets_in_r²SCAN_at_0_K_with_at_least_1_percent_of_the_area": [{"copies": 1, "form": "open", "percent_of_the_area": 38.0, "mean_speed_1e5_m_s": 4.5}, {"copies": 1, "form": "closed, around holes", "percent_of_the_area": 20.0, "mean_speed_1e5_m_s": 7.59}, {"copies": 1, "form": "closed, around holes", "percent_of_the_area": 8.3, "mean_speed_1e5_m_s": 7.03}, {"copies": 1, "form": "closed, around holes", "percent_of_the_area": 7.6, "mean_speed_1e5_m_s": 9.72}, {"copies": 1, "form": "closed, around holes", "percent_of_the_area": 6.2, "mean_speed_1e5_m_s": 12.6}, {"copies": 3, "form": "closed, around electrons", "percent_of_the_area": 14.0, "mean_speed_1e5_m_s": 6.19}, {"copies": 1, "form": "closed, around holes", "percent_of_the_area": 2.8, "mean_speed_1e5_m_s": 9.38}, {"copies": 1, "form": "closed, around holes", "percent_of_the_area": 2.7, "mean_speed_1e5_m_s": 9.95}], "percent_of_the_projected_states_within_0.1_eV_of_the_Fermi_level_in_r²SCAN": {"Zr s": 6, "Zr p": 1, "Zr d": 11, "Ir s": 3, "Ir p": 5, "Ir d": 74}, "notes_on_the_results": {"doubts": ["In HSE06 the program warned of a possible lower state, with a gap or unpaired spins, though true metals can get that warning too. A search of the primitive cell found none."]}, "run_times": ["r²SCAN relaxation of the crystal, with a search for lower electronic states, in the DFT code (4 atoms): 38 s on 32 vCPUs (AMD EPYC 9755).", "PBEsol relaxation of the crystal, with a search for lower electronic states, in the DFT code (4 atoms): 36 s on 32 vCPUs (AMD EPYC 9755).", "RPBE relaxation of the crystal, with a search for lower electronic states, in the DFT code (4 atoms): 25 s on 32 vCPUs (Intel Xeon).", "r²SCAN Fermi surface, in the DFT code (4 atoms): 8 s on 16 vCPUs (AMD EPYC).", "PBEsol Fermi surface, in the DFT code (4 atoms): 8 s on 16 vCPUs (Intel Xeon Platinum 8488C).", "RPBE Fermi surface, in the DFT code (4 atoms): 7 s on 16 vCPUs (AMD EPYC 9755).", "r²SCAN with spin–orbit coupling Fermi surface, in the DFT code (4 atoms): 15 s on 16 vCPUs (AMD EPYC).", "LAK Fermi surface, in the DFT code (4 atoms): 11 s on 16 vCPUs (Intel Xeon).", "TASK Fermi surface, in the DFT code (4 atoms): 34 s on 16 vCPUs (Intel Xeon Platinum 8488C).", "HSE06 Fermi surface, in the DFT code (4 atoms): 17 s on 16 vCPUs (AMD EPYC 9755).", "HSE06 Fermi surface after a search for lower electronic states, in the DFT code (4 atoms): 88 s on 16 vCPUs (Intel Xeon)."]}